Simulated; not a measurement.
{"reaction": "MoCl5 + cyclo[NHSiH2NHSiH2] → Mo(cyclo[NSiH2NHSiH2])Cl4 + HCl", "site": "cyclo[NHSiH2NHSiH2] stands for a silazane ring of two Si. The surface is silicon nitride.", "what": "Exchange. It breaks Mo–Cl and H–N, and makes Mo–N and H–Cl.", "about": "In area-selective deposition, unwanted growth often starts at a few sites or flaws of the surface that should stay bare. This is one first reaction at such a site, of a precursor, a fragment of one, an inhibitor, a co-reactant or a by-product. The second reactant is a small molecule that stands for one site of a surface, and its other groups only cap the bonds that would go on into the solid. It's free in the gas, so it lacks the solid's stiffness, crowding and neighbouring sites, and a cap that bends round and binds can set a value or a trend. Each molecule is taken as a monomer, though some dimerise, as many of Al's do. The entropies and rates are those of two free molecules, so they don't give a chance of sticking to a surface. The reaction was listed by rule, so the same pair may react faster in another way, and its molecules may never have been made. A complex may be held by a cap, and needn't be the lowest. Formulas show which atoms were joined at the start, and no multiple bonds.", "method": {"program": "PySCF 2.15.1, in Gaussian basis sets with density fitting. Elements beyond Kr have scalar-relativistic core potentials, and lighter ones no relativity.", "search": "The learned potential OrbMol-v2 searched each molecule's shapes, conformers and spins. It sought the path from random guesses with the bonds half made, and by drawing the free molecules together, and followed each saddle down on both sides. Isomers of one complex are taken to interconvert freely.", "structures": "The lowest few forms of each molecule and the lowest path's saddles were relaxed in ωB97X-D3(BJ), in def2-TZVP with def2-SVP on C and H. So were that path's intermediates, and the reactants' complex and the deepest one where the potential binds them by over 34 kJ/mol, in one whole spin. That functional also gave the harmonic vibrations (by finite differences), the dipoles, the Mayer bond orders and the Hirshfeld charges, whose free atoms are spherical, spin-restricted Hartree–Fock ones.", "energies": "Single points on those structures in def2-TZVPD, with no counterpoise correction. ωB97M-V is the main method, and each molecule has the spin that is lowest in it. Open shells are unrestricted, and so is a singlet saddle, pair's complex or molecule with a partly filled d shell, where ωB97X-D3(BJ) finds that lower. Those states were tested for stability only in that functional, from which the others start. The d⁰ molecules of Cr, Ru and Os were tested too, unless a doubt says otherwise, but are taken as open shells only where all four functionals prefer that by 8 kJ/mol or more, since exact exchange favours it. Other singlet molecules are restricted and untested. r²SCAN has no exact exchange, and usually puts barriers too low. Spin–orbit coupling is left out, but for the levels of free O, OH and halogen atoms, which are from separate first-order PBE0 runs in our DFT code.", "thermal_terms": "Ideal gases at 1 bar, of rigid rotors with unscaled harmonic vibrations, each in one conformer. The entropy of modes under about 100 cm⁻¹ is damped by Grimme's formula. All the methods share these terms.", "rates": "Transition-state theory from the free reactants over each saddle, with Eckart's tunnelling. That is in series with their meeting, as hard spheres 5 Å across, and with the products' parting, by detailed balance with such a meeting (or for a single product, with its falling apart at kT/h). They're forward rates, in the limit of high pressure, with any complex in a steady state. An error of 10 kJ/mol changes one eightfold at 300 °C. The shared entropies' error can be tenfold too, and isn't in the spread."}, "known_errors": ["Against measurements on small molecules, ωB97M-V missed three of our five marks. Its reaction enthalpies are off by 7 kJ/mol on average (8%) in 27 cases with no transition metal, which passed, and by 20 (24%) in 14 with one, which missed. Its 16 rates of abstraction are off threefold on average, which passed. Its 12 other rates are off twentyfold, and their changes between like cases by 106%, which missed. The worst are its only two of transition metals: Ti(NMe2)4 with NH3 is ten million times too slow, for no known reason, and Fe(CO)4 with H2, which changes spin, 20,000 times too fast. Its 20 activation energies are off by 7 kJ/mol (42%), which missed. In that order CCSD(T), which lacks that Ti case, is off by 6%, 16%, elevenfold, eightfold and 21%. Four more cases have no calculated rate. Nearly all the rates are of silanes and germanes, and none is of Mo, W, Ru, Rh or Ir, nor of an exchange between centres, a silylation, an addition to an oxo or a transfer of O.", "In 47 random cases with a rate, most of them small, a separate search from other random starts gave one over ten times higher in 1 (2%), by 300,000 times, and over ten times lower in 2.", "DFT refines only the potential's lowest saddle for a stage, unless that fails. ", "No site's model was checked against a measurement on a surface. So a small difference between two sites may be chance."], "molecules": {"MoCl5": {"spin": "doublet", "reacting_bonds": ["Mo–Cl 2.28 Å, order 1.13"], "charges_e": ["Mo +0.65"], "dipole_D": 1.23, "symmetry_number": 2}, "cyclo[NHSiH2NHSiH2]": {"spin": "singlet", "reacting_bonds": ["H–N 1.00 Å, order 0.96"], "dipole_D": 0.0, "symmetry_number": 4}, "Mo(cyclo[NSiH2NHSiH2])Cl4": {"spin": "doublet", "reacting_bonds": ["Mo–N 1.81 Å, order 1.24"], "charges_e": ["Mo +0.71"], "dipole_D": 6.3, "symmetry_number": 2}, "HCl": {"spin": "singlet", "reacting_bonds": ["H–Cl 1.28 Å, order 0.99"], "dipole_D": 1.26, "symmetry_number": 1}}, "reaction_enthalpy_at_298_K_kJ_mol": {"ωB97M-V": -55.8, "PW6B95-D3(BJ)": -47.7, "PBE0-D3(BJ)": -47.7, "r²SCAN-D4": -37.8, "range": "18.0 kJ/mol, 38% of their mean size", "signs": "agree"}, "of_which_zero_point_kJ_mol": -10.0, "reaction_entropy_at_298_K_J_mol_K": -28.5, "ωB97M-V_reaction_free_energy_at_1_bar_kJ_mol": {"100 °C": -44.6, "200 °C": -41.0, "300 °C": -37.4, "400 °C": -33.8}, "paths": [{"whole_spin": "doublet", "tries": 152, "path": "The lowest found. A lower one may exist.", "stages": [{"saddle_between": "the reactants' complex and the products' complex, by descents on the potential, whose saddle is like this one", "imaginary_mode_cm-1": "840i", "enthalpy_over_the_free_reactants_at_298_K_kJ_mol": {"ωB97M-V": -9.3, "PW6B95-D3(BJ)": -10.6, "PBE0-D3(BJ)": -19.5, "r²SCAN-D4": -14.7, "range": "10.2 kJ/mol, 75% of their mean size", "signs": "agree"}, "of_which_zero_point_kJ_mol": -9.2, "entropy_at_298_K_J_mol_K": -184.8, "parting": ["Mo–Cl 2.72 Å, order 0.55", "H–N 1.42 Å, order 0.20"], "forming": ["Mo–N 1.96 Å, order 0.84", "H–Cl 1.44 Å, order 0.67"], "charge_on_the_first_reactants_atoms_e": -0.01, "spin_on_them": 1.0, "structure_Å": "Mo 0.00 0.00 0.00; Cl 0.53 2.02 -0.78; Cl -2.49 1.04 -0.31; Cl 1.94 -1.03 0.32; Cl -0.19 -0.94 -2.10; Cl -0.05 0.68 2.21; N -2.29 -3.37 1.35; H -2.55 -4.27 1.70; Si -1.70 -1.96 2.16; H -0.51 -2.19 3.00; H -2.71 -1.14 2.88; N -1.35 -1.31 0.54; H -2.28 -0.29 0.19; Si -1.78 -2.86 -0.23; H -0.64 -3.61 -0.78; H -2.85 -2.69 -1.24"}], "lowest_complexes_found": [{"what": "the reactants' complex", "enthalpy_over_the_free_reactants_at_298_K_kJ_mol": {"ωB97M-V": -91.7, "PW6B95-D3(BJ)": -93.2, "PBE0-D3(BJ)": -91.7, "r²SCAN-D4": -82.7, "range": "10.5 kJ/mol, 12% of their mean size", "signs": "agree"}, "entropy_at_298_K_J_mol_K": -183.3, "parting": ["Mo–Cl 2.30 Å, order 1.11", "H–N 1.02 Å, order 0.88"], "forming": ["Mo–N 2.22 Å, order 0.47", "H–Cl 2.52 Å, order 0.00"], "charge_on_the_first_reactants_atoms_e": -0.1, "spin_on_them": 0.99}]}], "rates": {"°C": [100, 200, 300, 400], "log10_rate_constant_cm3_per_molecule_and_s": {"ωB97M-V": [-14.8, -15.0, -15.0, -15.0], "PW6B95-D3(BJ)": [-14.7, -14.8, -14.9, -14.9], "PBE0-D3(BJ)": [-13.4, -13.8, -14.1, -14.2], "r²SCAN-D4": [-14.1, -14.4, -14.5, -14.6], "range": [1.4, 1.2, 0.9, 0.8]}, "ωB97M-V_log10_chance_per_collision": [-5.3, -5.4, -5.5, -5.6], "ωB97M-V_limited_at_300_°C_by": "a saddle", "ωB97M-V_tunnelling_factor_at_the_highest_saddle": [1.0, 1.0, 1.0, 1.0]}, "doubts": ["Some of these results are doubtful; see the notes after them."], "notes_on_the_results": {"doubts": ["cyclo[NHSiH2NHSiH2] has an imaginary mode, of 164i cm⁻¹, which is counted as real. A lower structure may lie near."]}, "run_times": ["search over shapes, conformers and spins, with the learned potential OrbMol-v2, 4 runs (2 to 14 atoms): 10 to 66 s each on 4 vCPUs (AMD EPYC, Intel Xeon).", "ωB97X-D3(BJ) relaxations and vibrations, and single points in four functionals, in PySCF, 2 runs (6 to 14 atoms): 1,621 to 2,380 s each on 16 vCPUs (AMD EPYC).", "ωB97X-D3(BJ) relaxations and vibrations, and single points in four functionals, in PySCF (10 atoms): 187 s on 8 vCPUs (AMD EPYC).", "ωB97X-D3(BJ) relaxations and vibrations, and single points in four functionals, in PySCF (2 atoms): 8 s on 4 vCPUs (AMD EPYC).", "search for a reaction's path, with the learned potential OrbMol-v2, 2 runs (16 atoms): 353 to 403 s each on 16 vCPUs (AMD EPYC, Intel Xeon).", "ωB97X-D3(BJ) saddle search and vibrations, and single points in four functionals, in PySCF (16 atoms): 3,987 s on 16 vCPUs (AMD EPYC).", "ωB97X-D3(BJ) relaxation of a complex, its vibrations, and single points in four functionals, in PySCF (16 atoms): 4,129 s on 16 vCPUs (AMD EPYC)."]}